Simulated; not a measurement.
{"property": "how strain changes a point defect's energies", "host": "monoclinic HfO2", "formula": "HfO2", "defect": "Sn on a site of Hf paired with an interstitial Li", "symbol": "Sn_Hf–Li_i", "method": "Plane-wave PAW DFT, in a supercell of 144 sites with one k-point away from Γ, Gaussian smearing of 0.01 eV and no symmetry, at 0 K and without vibrations, dispersion or spin–orbit coupling. Each charge starts from its own lowest site, structure and spin, which a search of many sites, rebonded shapes and random moves had found in r²SCAN and HSE06, without strain and with an older build. HSE06 relaxed the atoms to 0.005 eV/Å without strain, and to 0.01 at each strain of the series. DD-r²SCAN and r²SCAN each moved the atoms again, without strain. Each method has its own lattice and elastic constants, and its cutoff's middle is 510 eV in HSE06, 570 eV in DD-r²SCAN and 570 eV in r²SCAN. DD-r²SCAN is a dielectric-dependent global hybrid on r²SCAN, whose 22.0% of exact exchange is the inverse of r²SCAN's optical permittivity. Each relaxed cell was searched for lower electronic states. A strained one starts from the unstrained structure and magnetic order, so another form may come lower under strain. Dipoles come from the stress less the perfect supercell's, averaged over the defect's own symmetry. Charged formation energies have Kumagai and Oba's correction, with r²SCAN's static permittivity and its slope in the strain. Their dipoles take the band edge's own slope, in place of the program's estimated offset.", "known_error": "Against measurements, and as a share of their mean size, HSE06 missed the volumes of 12 dopants in Si, Ge, GaAs and diamond by 20% on average, the pressure shifts of 16 levels in Si, Ge, GaAs and InP by 19%, and the traceless dipoles of 6 defects in Si and diamond by 26%, with every clear sign right. Most of those levels' shifts are largely the band's own. No other host was checked, and so no oxide or nitride.", "definitions": "Strain and stress are positive in tension. The conventional cell's a lies along x and its b in the plane of x and y, and tensors are listed as xx, yy, zz, yz, xz and xy. The elastic dipole is minus the formation energy's slope in the strain, with the atoms' chemical potentials fixed. The relaxation volume is that energy's slope in the pressure, where 1 Å³ is 6.24 meV/GPa. It's the crystal's change of volume at a fixed number of sites. An atom's listed neighbours are only its nearest, and may leave out bonds that are over about a tenth longer. A charged defect's values depend on where its electrons go, and have the Fermi level tied to the valence band's top unless they name the conduction band. Where a strain splits either edge, dipoles and slopes take its mean, while the series takes the highest valence state and the lowest conduction one. Under biaxial strain the crystal is a film on the named plane with a free face, and under uniaxial stress a bar along the named direction with free sides, both by linear elasticity. The values hold only for the printed form and its copies under the host's symmetry. Any form on an unlike site or along an unlike bond wasn't strained, though it can lie close in energy and have slopes of the other sign.", "notes": [], "host_crystal": {"space_group": "P2_1/c", "a_b_c_Å": {"HSE06": [5.127, 5.174, 5.302], "DD-r²SCAN": [5.102, 5.164, 5.274], "r²SCAN": [5.113, 5.182, 5.295]}, "β_in_HSE06_degrees": 99.6, "volume_per_atom_Å3": {"HSE06": 11.56, "DD-r²SCAN": 11.42, "r²SCAN": 11.53}, "bulk_modulus_GPa": {"HSE06": 209, "DD-r²SCAN": 202, "r²SCAN": 195}, "elastic_constants_in_HSE06_GPa": {"C11": 358, "C12": 180, "C13": 107, "C15": 45, "C22": 421, "C23": 174, "C25": -9, "C33": 305, "C35": 2, "C44": 97, "C46": -11, "C55": 101, "C66": 141}, "band_gap_eV": {"HSE06": 5.72, "DD-r²SCAN": 6.59, "r²SCAN": 4.59}, "gap_under_pressure_meV_per_GPa": {"HSE06": 0.4, "DD-r²SCAN": 7.8, "r²SCAN": 5.4}, "dipole_to_add_per_unit_charge_for_the_conduction_band_in_HSE06_eV": [0.9, 1.7, -2.1, 0.0, -2.7, 0.0]}, "states": [{"charge": 1, "net_spin_μB": 0, "structure_in_HSE06": {"point_group_within_0.1_Å": "1", "in_words": "One Li lies between the sites, with 2 O at 1.82 to 1.86 Å, 2 O at 2.02 to 2.08 Å, 1 Sn at 2.42 Å and 1 Hf at 2.62 Å. One Sn has 6 O at 2.04 to 2.13 Å and 1 Li at 2.42 Å, and lies 0.24 Å from a site of Hf, which in the perfect crystal has 7 neighbours at a mean 2.15 Å.", "nearest_atoms_Å": ["Sn -0.62 -0.21 1.03", "Li 0.60 0.19 -1.01", "O 1.58 1.64 -1.52", "O 1.04 -0.84 -2.50", "O -1.16 1.09 -0.57", "O 0.19 -0.92 2.77", "O -2.15 -1.35 1.78", "O 1.15 0.84 1.08", "O 0.56 -1.60 0.03", "O -1.67 1.30 2.03", "Hf 2.88 0.19 -2.31"]}, "Bader_charges_and_volumes_in_HSE06": "Li +0.87 e and 2.6 Å³; Sn +2.59 e and 9.5 Å³; the perfect host's Hf +2.77 e and 9.8 Å³; the perfect host's O -1.39 e and 12.5 Å³", "elastic_dipole_eV": {"HSE06": [2.0, 3.0, 7.4, -0.1, -0.8, 5.0], "DD-r²SCAN": [1.0, 2.7, 5.6, -0.3, -1.2, 5.0], "r²SCAN": [1.9, 3.6, 5.9, -0.4, -1.3, 4.6]}, "relaxation_volume_Å3": {"HSE06": 3.7, "DD-r²SCAN": 3.0, "r²SCAN": 3.6}, "relaxation_volume_with_the_Fermi_level_at_the_conduction_band_Å3": {"HSE06": 3.7, "DD-r²SCAN": 4.3, "r²SCAN": 4.5}, "slopes_of_the_formation_energy": {"meV_per_%_of_biaxial_strain": {"(0 0 1)": {"HSE06": 15, "DD-r²SCAN": 13, "r²SCAN": -2}}, "meV_per_%_of_strain_under_uniaxial_stress": {"[1 0 0]": {"HSE06": -3, "DD-r²SCAN": -2, "r²SCAN": -6}}}}, {"charge": -1, "net_spin_μB": 0, "structure_in_HSE06": {"point_group_within_0.1_Å": "1", "in_words": "One Li lies between the sites, with 4 O at 1.82 to 1.98 Å and 1 Hf at 2.49 Å. One Sn has 3 O at 2.07 to 2.19 Å and 1 Li at 2.67 Å, and lies 0.21 Å from a site of Hf, which in the perfect crystal has 7 neighbours at a mean 2.15 Å. The host's other largest moves are O by 0.35 Å and O by 0.31 Å.", "nearest_atoms_Å": ["Sn -1.29 -0.15 -0.27", "Li 1.31 0.13 0.25", "O 2.34 -1.15 -0.52", "O 0.22 1.07 1.56", "O 2.79 1.35 0.48", "O 0.72 1.16 -1.33", "O -3.07 -1.16 -0.57", "O -2.28 1.55 0.51", "O -1.88 0.60 -2.25", "Hf 1.10 2.61 0.17", "O -0.26 -1.75 1.40", "O 0.23 -1.83 -1.56"]}, "Bader_charges_and_volumes_in_HSE06": "Li +0.87 e and 2.6 Å³; Sn +1.51 e and 15.8 Å³", "elastic_dipole_eV": {"HSE06": [23.7, 22.9, 19.5, -0.2, -0.1, -0.4], "DD-r²SCAN": [24.9, 23.8, 20.9, -0.1, 0.0, -0.5], "r²SCAN": [24.0, 22.8, 19.7, -0.1, 0.1, -0.4]}, "relaxation_volume_Å3": {"HSE06": 16.6, "DD-r²SCAN": 18.0, "r²SCAN": 17.8}, "relaxation_volume_with_the_Fermi_level_at_the_conduction_band_Å3": {"HSE06": 16.5, "DD-r²SCAN": 16.8, "r²SCAN": 16.9}, "slopes_of_the_formation_energy": {"meV_per_%_of_biaxial_strain": {"(0 0 1)": {"HSE06": -288, "DD-r²SCAN": -287, "r²SCAN": -280}}, "meV_per_%_of_strain_under_uniaxial_stress": {"[1 0 0]": {"HSE06": -124, "DD-r²SCAN": -138, "r²SCAN": -132}}}}], "levels": [{"transition": "(+1/-1)", "above_the_valence_band_eV": {"HSE06": 4.28, "DD-r²SCAN": 4.94, "r²SCAN": 3.56}, "growth_of_its_distance_from_the_valence_band_meV_per_GPa": {"HSE06": 40, "DD-r²SCAN": 47, "r²SCAN": 44}, "growth_of_its_distance_from_the_conduction_band_meV_per_GPa": {"HSE06": -40, "DD-r²SCAN": -39, "r²SCAN": -39}}], "agreement_of_the_methods": "Each of the defect's volumes and slopes has 3 methods. Of the 9 that aren't close to zero, they differ on the sign of 1 (the biaxial slope for the charge +1 on (0 0 1)), and their range is a median 10% of the largest size. They agree on the order of the charges' volumes.", "series_in_HSE06": {"hydrostatic_pressure": {"volume_change_%": [-1.5, 0.0, 1.5], "pressure_GPa": [3.05, 0.0, -3.16], "band_gap_eV": [5.732, 5.718, 5.723], "charge_+1": {"change_in_formation_energy_meV": [58, 0, -85], "the_same_at_the_conduction_band_meV": [71, 0, -80], "mean_distance_from_Li_to_its_3_nearest_O_Å": [1.9, 1.901, 1.898], "mean_distance_from_Sn_to_its_6_nearest_O_Å": [2.074, 2.076, 2.079]}, "charge_-1": {"change_in_formation_energy_meV": [331, 0, -319], "mean_distance_from_Li_to_its_4_nearest_O_Å": [1.903, 1.918, 1.932], "mean_distance_from_Sn_to_its_3_nearest_O_Å": [2.125, 2.125, 2.13]}, "(+1/-1)_above_the_valence_band_eV": [4.415, 4.162]}, "biaxial_strain_on_(0 0 1)": {"strain_%": [-2.0, -1.0, 0.0, 1.0, 2.0], "stress_GPa": [-8.91, -4.41, 0.0, 4.24, 8.28], "volume_change_per_unit_strain": 1.08, "band_gap_eV": [5.882, 5.782, 5.718, 5.67, 5.63], "rise_of_the_valence_top_beyond_its_mean_slope_meV": [-37, -8, 0, -7, -28], "charge_+1": {"change_in_formation_energy_meV": [-85, -28, 0, 3, -15], "the_same_at_the_conduction_band_meV": [78, 36, 0, -45, -104], "mean_distance_from_Li_to_its_3_nearest_O_Å": [1.862, 1.88, 1.901, 1.915, 1.919], "mean_distance_from_Sn_to_its_6_nearest_O_Å": [2.054, 2.064, 2.076, 2.087, 2.1]}, "charge_-1": {"change_in_formation_energy_meV": [561, 285, 0, -288, -575], "mean_distance_from_Li_to_its_4_nearest_O_Å": [1.943, 1.926, 1.918, 1.914, 1.911], "mean_distance_from_Sn_to_its_3_nearest_O_Å": [2.102, 2.113, 2.125, 2.137, 2.147]}}, "uniaxial_stress_along_[1 0 0]": {"strain_%": [-1.0, 0.0, 1.0], "stress_GPa": [-2.48, 0.0, 2.59], "volume_change_per_unit_strain": 0.49, "band_gap_eV": [5.737, 5.718, 5.7], "charge_+1": {"change_in_formation_energy_meV": [3, 0, -4], "the_same_at_the_conduction_band_meV": [22, 0, -23], "mean_distance_from_Li_to_its_3_nearest_O_Å": [1.89, 1.901, 1.913], "mean_distance_from_Sn_to_its_6_nearest_O_Å": [2.074, 2.076, 2.078]}, "charge_-1": {"change_in_formation_energy_meV": [122, 0, -126], "mean_distance_from_Li_to_its_4_nearest_O_Å": [1.911, 1.918, 1.925], "mean_distance_from_Sn_to_its_3_nearest_O_Å": [2.125, 2.125, 2.126]}}}, "run_times": ["HSE06 relaxation and search for lower states of the perfect supercell, in the DFT code (144 atoms): 42 s on one H200.", "HSE06 relaxation and search for lower states, in the DFT code, 2 runs (145 atoms): 43 to 44 s each on one H100.", "HSE06 relaxations and searches for lower states under strain of the perfect supercell, in the DFT code, 2 runs (144 atoms): 76 to 92 s each on one H200.", "HSE06 relaxations and searches for lower states under strain of the perfect supercell, in the DFT code (144 atoms): 138 s on one H100.", "HSE06 relaxations and searches for lower states under strain, in the DFT code, 2 runs (145 atoms): 299 to 312 s each on one H100.", "DD-r²SCAN relaxation and search for lower states of the perfect supercell, in the DFT code (144 atoms): 56 s on one H200.", "DD-r²SCAN relaxation and search for lower states, in the DFT code, 2 runs (145 atoms): 58 to 69 s each on one H100.", "r²SCAN relaxation and search for lower states of the perfect supercell, in the DFT code (144 atoms): 178 s on 16 vCPUs (AMD EPYC).", "r²SCAN relaxation and search for lower states, in the DFT code, 2 runs (145 atoms): 255 to 293 s each on 16 vCPUs (AMD EPYC 9755)."]}